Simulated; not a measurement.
{"series": "Wet etching by OH⁻, with no further water molecules: Si–OSiH₃, with OH or OSiH₃ on the centre", "what_changes": "the number of OSiH₃ groups on the centre", "about": "These values are gathered from the members' own records, and the series may have further members that aren't given here. A pair of members is compared in the methods that have both. The methods disagree on it if two put it in opposite orders, each by more than any stated margin, and it's otherwise too close to tell if one is within that margin. Signs are counted likewise. A percentage is null where the mean size is within the margin. Agreement between methods doesn't show that they're right.", "quantities": [{"quantity": "the free-energy barrier at 25 °C, in kJ/mol, as the largest rise from the separate reactants, their complex or an intermediate", "methods_and_checks": ["Each cluster is a free molecule, whose name gives the bond that breaks after a dash, or as atoms 1 and 2 of its SMILES, and one step's rate isn't a film's etch rate. The functionals' values are def2-TZVPD single points by PySCF 2.15.1, in SMD water unless another continuum is named, on B3LYP-D4's structures, which a learned potential proposed, and with B3LYP-D4's vibrations. Any CCSD(T) is Psi4 1.11's DLPNO, with MP2's correction to the basis limit and ωB97M-V's solvation. The separate reactants are the cluster alone, and the etchant with its waters, each at 1 mol/L but for water, which is pure. Every method's barrier is along the path whose top is the lowest found by ωB97M-V, though it may start from a minimum beside that path, and every method's highest free energy is on that same path, which needn't be the lowest by the other methods. These calculations missed their check against measurements. ωB97M-V's barriers are 13 kJ/mol (17%) off on average for molecules in water, and order 49 of 53 clearly different pairs rightly, but its differences are about as far off as the measured ones are large. Against films' etch rates it's 27 kJ/mol (30%) off for Si, Ge and their compounds, and 44 (54%) too low for metals' oxides. It orders only 24 of 35 clear pairs of films rightly, and wrongly makes nitride faster than silica in dilute HF, and Ge slower than Si in H₂O₂.", "The continuum alone hydrates a small ion too weakly, so with few waters the separate reactants lie too high, by tens of kJ/mol where there are none, and the levels above them are too low. The barrier can still be much higher, with so little water to carry a proton or hydrate the group that leaves.", "Water's own path also runs in such a bath, so a barrier above water's doesn't mean that this etchant slows the step."], "members": [{"member": "Si(OH)₃–OSiH₃", "note": "Associative.", "ωB97M-V": 52.8, "PBE0-D3(BJ)": 58.7, "r²SCAN-D4": 55.7, "LC-ωPBE-D3(BJ)": 57.8, "CCSD(T)": 56.8, "ωB97M-V in C-PCM": 48.6}, {"member": "Si(OSiH₃)(OH)₂–OSiH₃", "note": "Associative.", "ωB97M-V": 55.9, "PBE0-D3(BJ)": 62.7, "r²SCAN-D4": 58.6, "LC-ωPBE-D3(BJ)": 61.3, "CCSD(T)": 60.7, "ωB97M-V in C-PCM": 49.8}], "agreement": {"margin": 4.0, "all methods": {"on_each_member's_sign": {"agree": 2, "disagree": 0}, "on_each_pair's_order": {"agree": 0, "disagree": 0, "too_close_to_tell": 1}}, "PBE0-D3(BJ) against ωB97M-V": {"on_each_member's_sign": {"agree": 2, "disagree": 0}, "on_each_pair's_order": {"agree": 0, "disagree": 0, "too_close_to_tell": 1}, "mean_difference": 6.35, "mean_absolute_difference_as_percent_of_the_mean_size": 11.7, "mean_absolute_difference_in_changes_between_members_as_percent_of_their_mean_size": null}, "r²SCAN-D4 against ωB97M-V": {"on_each_member's_sign": {"agree": 2, "disagree": 0}, "on_each_pair's_order": {"agree": 0, "disagree": 0, "too_close_to_tell": 1}, "mean_difference": 2.8, "mean_absolute_difference_as_percent_of_the_mean_size": 5.2, "mean_absolute_difference_in_changes_between_members_as_percent_of_their_mean_size": null}, "LC-ωPBE-D3(BJ) against ωB97M-V": {"on_each_member's_sign": {"agree": 2, "disagree": 0}, "on_each_pair's_order": {"agree": 0, "disagree": 0, "too_close_to_tell": 1}, "mean_difference": 5.2, "mean_absolute_difference_as_percent_of_the_mean_size": 9.6, "mean_absolute_difference_in_changes_between_members_as_percent_of_their_mean_size": null}, "CCSD(T) against ωB97M-V": {"on_each_member's_sign": {"agree": 2, "disagree": 0}, "on_each_pair's_order": {"agree": 0, "disagree": 0, "too_close_to_tell": 1}, "mean_difference": 4.4, "mean_absolute_difference_as_percent_of_the_mean_size": 8.1, "mean_absolute_difference_in_changes_between_members_as_percent_of_their_mean_size": null}, "ωB97M-V in C-PCM against ωB97M-V": {"on_each_member's_sign": {"agree": 2, "disagree": 0}, "on_each_pair's_order": {"agree": 0, "disagree": 0, "too_close_to_tell": 1}, "mean_difference": -5.15, "mean_absolute_difference_as_percent_of_the_mean_size": 9.5, "mean_absolute_difference_in_changes_between_members_as_percent_of_their_mean_size": null}}}, {"quantity": "the path's highest free energy above the separate reactants at 25 °C, in kJ/mol", "methods_and_checks": ["Each cluster is a free molecule, whose name gives the bond that breaks after a dash, or as atoms 1 and 2 of its SMILES, and one step's rate isn't a film's etch rate. The functionals' values are def2-TZVPD single points by PySCF 2.15.1, in SMD water unless another continuum is named, on B3LYP-D4's structures, which a learned potential proposed, and with B3LYP-D4's vibrations. Any CCSD(T) is Psi4 1.11's DLPNO, with MP2's correction to the basis limit and ωB97M-V's solvation. The separate reactants are the cluster alone, and the etchant with its waters, each at 1 mol/L but for water, which is pure. Every method's barrier is along the path whose top is the lowest found by ωB97M-V, though it may start from a minimum beside that path, and every method's highest free energy is on that same path, which needn't be the lowest by the other methods. These calculations missed their check against measurements. ωB97M-V's barriers are 13 kJ/mol (17%) off on average for molecules in water, and order 49 of 53 clearly different pairs rightly, but its differences are about as far off as the measured ones are large. Against films' etch rates it's 27 kJ/mol (30%) off for Si, Ge and their compounds, and 44 (54%) too low for metals' oxides. It orders only 24 of 35 clear pairs of films rightly, and wrongly makes nitride faster than silica in dilute HF, and Ge slower than Si in H₂O₂.", "The continuum alone hydrates a small ion too weakly, so with few waters the separate reactants lie too high, by tens of kJ/mol where there are none, and the levels above them are too low. The barrier can still be much higher, with so little water to carry a proton or hydrate the group that leaves.", "Water's own path also runs in such a bath, so a barrier above water's doesn't mean that this etchant slows the step."], "members": [{"member": "Si(OH)₃–OSiH₃", "ωB97M-V": 0.4, "PBE0-D3(BJ)": 2.6, "r²SCAN-D4": -4.0, "LC-ωPBE-D3(BJ)": 7.1, "CCSD(T)": 4.1, "ωB97M-V in C-PCM": -22.9}, {"member": "Si(OSiH₃)(OH)₂–OSiH₃", "ωB97M-V": 1.3, "PBE0-D3(BJ)": 4.3, "r²SCAN-D4": -3.8, "LC-ωPBE-D3(BJ)": 8.5, "CCSD(T)": 6.7, "ωB97M-V in C-PCM": -23.1}], "agreement": {"margin": 4.0, "all methods": {"on_each_member's_sign": {"agree": 0, "disagree": 2}, "on_each_pair's_order": {"agree": 0, "disagree": 0, "too_close_to_tell": 1}}, "PBE0-D3(BJ) against ωB97M-V": {"on_each_member's_sign": {"agree": 0, "disagree": 0, "too_close_to_tell": 2}, "on_each_pair's_order": {"agree": 0, "disagree": 0, "too_close_to_tell": 1}, "mean_difference": 2.6, "mean_absolute_difference_as_percent_of_the_mean_size": null, "mean_absolute_difference_in_changes_between_members_as_percent_of_their_mean_size": null}, "r²SCAN-D4 against ωB97M-V": {"on_each_member's_sign": {"agree": 0, "disagree": 0, "too_close_to_tell": 2}, "on_each_pair's_order": {"agree": 0, "disagree": 0, "too_close_to_tell": 1}, "mean_difference": -4.75, "mean_absolute_difference_as_percent_of_the_mean_size": null, "mean_absolute_difference_in_changes_between_members_as_percent_of_their_mean_size": null}, "LC-ωPBE-D3(BJ) against ωB97M-V": {"on_each_member's_sign": {"agree": 0, "disagree": 0, "too_close_to_tell": 2}, "on_each_pair's_order": {"agree": 0, "disagree": 0, "too_close_to_tell": 1}, "mean_difference": 6.95, "mean_absolute_difference_as_percent_of_the_mean_size": null, "mean_absolute_difference_in_changes_between_members_as_percent_of_their_mean_size": null}, "CCSD(T) against ωB97M-V": {"on_each_member's_sign": {"agree": 0, "disagree": 0, "too_close_to_tell": 2}, "on_each_pair's_order": {"agree": 0, "disagree": 0, "too_close_to_tell": 1}, "mean_difference": 4.55, "mean_absolute_difference_as_percent_of_the_mean_size": null, "mean_absolute_difference_in_changes_between_members_as_percent_of_their_mean_size": null}, "ωB97M-V in C-PCM against ωB97M-V": {"on_each_member's_sign": {"agree": 0, "disagree": 0, "too_close_to_tell": 2}, "on_each_pair's_order": {"agree": 0, "disagree": 0, "too_close_to_tell": 1}, "mean_difference": -23.9, "mean_absolute_difference_as_percent_of_the_mean_size": null, "mean_absolute_difference_in_changes_between_members_as_percent_of_their_mean_size": null}}}]}